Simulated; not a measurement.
{"material": "amorphous Si₁₈S₈₂", "family": "chalcogenide glasses", "design": {"Ge": 0, "As": 0, "Sb": 0, "Si": 18, "Ga": 0, "chalcogens": {"S": 100}}, "nominal_atomic_percent": {"Si": 18, "S": 82.0}, "method": "One small cell of this glass, which a learned potential quenched from the melt. r²SCAN-D3 in the DFT code relaxed the atoms without spin, in a cell whose volume the potential had set, and HSE06 was run on the result. A gap lies between a cell's highest filled and lowest empty levels at Γ. The gap without tail states leaves about four orbitals per hundred atoms out of each band. The formation energy is from the elements' crystals, with no correction. The quench is many orders of magnitude faster than any real melt's, and the glass has no hydrogen or pores, so a deposited film may be denser or lighter. This composition may crystallise or unmix when it is really melted. In tests r²SCAN-D3 lowered the potential's resting cells by 20 to 75 meV/atom, so the potential's structures are approximate.", "check_against_measurements": "None of these values has been checked against measurements.", "atoms_in_the_cell": {"S": 65, "Si": 14}, "shows_crystalline_order": false, "formation_energy_ev_per_atom": -0.31, "r2scan_gap_ev": 2.121, "r2scan_gap_without_tail_states_ev": 2.717, "hse06_gap_ev": 2.954, "hse06_gap_without_tail_states_ev": 3.548, "relaxation": {"converged": true, "steps": 41, "energy_change_ev": -3.63, "largest_force_left_ev_per_angstrom": 0.051}, "structure_from_the_learned_potential": {"cubic_cell_side_angstrom": 13.3, "positions_angstrom": {"S": [[8.806, 7.685, 2.705], [7.14, 0.933, 3.584], [2.429, 6.343, 6.991], [6.328, 12.922, 10.865], [4.645, 0.622, 1.583], [11.163, 5.87, 3.941], [11.659, 12.818, 5.627], [11.55, 1.008, 2.384], [12.847, 8.011, 0.654], [11.053, 2.682, 12.06], [0.826, 1.325, 12.182], [3.984, 10.896, 6.828], [6.136, 9.638, 4.829], [8.759, 6.883, 12.5], [10.015, 13.02, 11.135], [8.02, 10.13, 0.443], [11.196, 8.35, 9.052], [7.315, 2.746, 9.691], [12.453, 2.86, 5.294], [8.096, 3.819, 4.837], [2.786, 3.65, 4.514], [13.065, 3.077, 12.343], [6.676, 4.387, 3.478], [5.832, 5.669, 6.394], [11.262, 12.306, 12.629], [10.559, 2.836, 2.442], [1.607, 5.16, 3.694], [11.233, 9.246, 0.422], [9.853, 5.94, 2.321], [4.855, 0.838, 7.883], [0.885, 9.089, 1.779], [6.194, 8.636, 8.27], [7.629, 10.48, 3.654], [2.75, 9.695, 12.469], [7.795, 8.822, 9.594], [6.627, 10.646, 1.888], [8.837, 5.897, 8.038], [3.214, 1.98, 1.072], [13.275, 13.004, 8.792], [1.206, 0.297, 3.932], [5.892, 7.276, 0.644], [6.871, 3.935, 13.042], [5.802, 5.855, 10.647], [1.941, 12.511, 9.269], [1.618, 3.353, 7.864], [5.553, 5.875, 4.403], [12.324, 5.685, 6.936], [1.432, 9.424, 10.885], [4.976, 11.533, 10.103], [5.014, 3.872, 7.008], [5.068, 1.03, 3.577], [0.615, 10.413, 6.766], [9.078, 8.964, 6.351], [7.678, 1.864, 5.312], [11.621, 10.378, 12.024], [7.273, 11.818, 7.352], [10.874, 1.461, 10.448], [0.272, 5.922, 9.933], [4.322, 2.563, 10.919], [0.446, 4.173, 2.294], [10.063, 5.22, 9.587], [1.798, 0.328, 5.924], [2.66, 9.021, 9.287], [1.568, 10.605, 0.57], [1.493, 0.868, 0.762]], "Si": [[9.265, 8.015, 8.242], [0.848, 5.326, 7.973], [7.146, 9.778, 6.715], [11.77, 6.305, 8.891], [2.978, 4.337, 6.556], [0.144, 12.497, 6.724], [12.507, 0.982, 4.297], [5.264, 12.051, 8.04], [7.889, 8.019, 0.765], [2.27, 10.74, 8.072], [6.069, 3.789, 11.077], [6.824, 5.999, 12.516], [12.014, 3.943, 3.538], [5.687, 1.374, 9.773]]}}, "structure_relaxed_by_dft": {"cubic_cell_side_angstrom": 13.3, "positions_angstrom": {"S": [[8.92, 7.883, 2.666], [7.088, 13.058, 3.459], [2.661, 6.724, 6.981], [6.986, 12.63, 10.403], [5.271, 0.866, 0.806], [10.316, 5.403, 4.133], [11.704, 12.848, 5.449], [12.132, 1.103, 2.191], [12.294, 9.204, 1.069], [12.36, 3.545, 12.079], [1.608, 1.452, 12.598], [3.558, 10.801, 7.119], [5.43, 8.425, 5.124], [8.682, 7.184, 12.591], [10.503, 0.852, 12.39], [6.766, 9.767, 1.043], [10.972, 8.462, 9.142], [7.671, 2.506, 9.323], [12.343, 2.928, 5.229], [8.161, 2.653, 4.531], [2.798, 4.491, 4.244], [0.983, 3.08, 11.499], [7.262, 3.693, 3.091], [6.356, 5.128, 6.012], [11.994, 12.684, 12.232], [10.766, 2.673, 2.136], [1.198, 5.799, 3.837], [10.59, 10.184, 0.44], [10.014, 6.178, 2.201], [4.942, 0.582, 7.91], [0.263, 10.516, 1.996], [6.011, 8.19, 8.352], [4.918, 10.059, 3.908], [2.47, 9.808, 13.0], [7.631, 8.68, 9.566], [4.938, 9.374, 2.029], [9.13, 5.729, 8.003], [4.188, 2.572, 1.189], [12.901, 13.29, 8.781], [1.446, 0.472, 4.116], [6.033, 6.297, 0.932], [7.815, 3.632, 12.695], [6.114, 5.535, 10.701], [1.484, 12.703, 9.496], [1.577, 3.723, 7.626], [6.264, 5.392, 4.071], [12.445, 6.218, 6.862], [1.313, 9.123, 11.422], [5.369, 11.33, 10.145], [4.871, 3.785, 6.738], [5.274, 13.001, 2.505], [0.3, 10.449, 7.117], [8.769, 8.51, 6.281], [6.926, 1.067, 5.036], [11.01, 10.944, 11.862], [6.887, 11.302, 6.831], [11.053, 2.291, 11.075], [0.426, 6.275, 9.854], [4.898, 2.236, 10.987], [0.104, 4.844, 2.382], [10.386, 5.129, 9.561], [1.702, 0.414, 6.177], [2.55, 9.285, 9.767], [1.463, 11.376, 0.519], [2.199, 2.012, 1.182]], "Si": [[9.121, 7.857, 8.286], [0.974, 5.747, 7.855], [6.764, 9.186, 6.624], [11.852, 6.524, 8.877], [2.994, 4.7, 6.358], [13.296, 12.561, 6.813], [12.704, 1.06, 4.258], [5.19, 11.762, 8.054], [7.571, 7.778, 1.024], [1.888, 10.85, 8.471], [6.627, 3.481, 10.92], [7.185, 5.661, 12.544], [11.778, 3.988, 3.485], [6.083, 1.108, 9.621]]}}, "run_times": ["a learned potential's quench at 0.5 K/ps in LAMMPS, 4 melts to a run, 4 runs (400 atoms): 5,530 to 6,713 s each on 4 vCPUs (AMD EPYC).", "a learned potential's quench of 6 small cells in LAMMPS (79 atoms): 239 s on 4 vCPUs (AMD EPYC).", "r²SCAN-D3 relaxation, 6 runs (78 to 82 atoms): 132 to 233 s each on 16 vCPUs (AMD EPYC).", "r²SCAN-D3 single point, 6 runs (78 to 82 atoms): 6 to 12 s each on 16 vCPUs (AMD EPYC).", "HSE06 single point, 6 runs (78 to 82 atoms): 14 to 61 s each on 16 vCPUs (AMD EPYC, Intel Xeon)."]}